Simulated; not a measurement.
{"series": "Adsorption of compounds of Al on a free monolayer of h-BN, beyond DFT", "what_changes": "the ligands", "about": "These values are gathered from the members' own records, and the series may have further members that aren't given here. A pair of members is compared in the methods that have both. The methods disagree on it if two put it in opposite orders, each by more than any stated margin, and it's otherwise too close to tell if one is within that margin. Signs are counted likewise. A percentage is null where the mean size is within the margin. Agreement between methods doesn't show that they're right.", "quantities": [{"quantity": "adsorption energy, in eV", "methods_and_checks": ["Plane-wave PAW DFT, with one adsorbate in a periodic slab's cell. A learned potential proposed the poses, r²SCAN+rVV10 relaxed the best, and the other functionals took its lowest structure, which they relaxed again on metals and left as it was elsewhere, so another form may be lower in them. Each value is for the lowest structure found in which the adsorbate stays whole, counted from the clean slab and the free adsorbate, and is negative for binding. A member that reacted in every start, or in effect in its lowest structure, is missing. Reactions weren't searched for and no barrier was calculated, so a member with no remark on a lower product may be only metastable too. Members can also differ in their cell, as each one's coverage shows, and unlike surfaces in their slab's thickness and in how fully they're ended. The methods beyond DFT are single points on r²SCAN+rVV10's structures. The RPA takes the whole slab and PBEsol's orbitals, and rSE adds renormalised single excitations. A CCSD(T)-corrected value is RPA+rSE's on the slab, or failing that r²SCAN+rVV10's, plus CCSD(T)'s difference from it on a capped cluster."], "members": [{"member": "AlCl3", "note": "0.7 per nm²; Al bonded to the surface's N at 2.15 Å; counted from the monomer, though its vapour can be largely dimers; in r²SCAN+rVV10 its class is unchecked against measurements; in CCSD(T) its class is unchecked against measurements", "CCSD(T)-corrected": -0.73, "RPA+rSE": -0.79, "RPA": -0.64, "r²SCAN+rVV10": -0.82, "rev-vdW-DF2": -0.71, "RPBE-D3": -0.69, "HSE06-D3": -0.87, "ωB97M-V": -0.91}, {"member": "AlMe2Cl", "note": "0.7 per nm²; Al partly bonded to the surface's N at 2.35 Å; counted from the monomer, though its vapour can be largely dimers; in r²SCAN+rVV10 its class is unchecked against measurements; in CCSD(T) its class is unchecked against measurements", "CCSD(T)-corrected": -0.53, "RPA+rSE": -0.58, "RPA": -0.43, "r²SCAN+rVV10": -0.61, "rev-vdW-DF2": -0.52, "RPBE-D3": -0.49, "HSE06-D3": -0.62, "ωB97M-V": -0.7}, {"member": "AlMe3", "note": "0.7 per nm²; Al partly bonded to the surface's N at 2.47 Å; counted from the monomer, though its vapour can be largely dimers; in r²SCAN+rVV10 its class is unchecked against measurements; in CCSD(T) its class is unchecked against measurements", "CCSD(T)-corrected": -0.51, "RPA+rSE": -0.56, "RPA": -0.4, "r²SCAN+rVV10": -0.59, "rev-vdW-DF2": -0.52, "RPBE-D3": -0.48, "HSE06-D3": -0.59, "ωB97M-V": -0.68}], "agreement": {"margin": 0.05, "all methods": {"on_each_member's_sign": {"agree": 3, "disagree": 0}, "on_each_pair's_order": {"agree": 2, "disagree": 0, "too_close_to_tell": 1}}, "RPA+rSE against CCSD(T)-corrected": {"on_each_member's_sign": {"agree": 3, "disagree": 0}, "on_each_pair's_order": {"agree": 2, "disagree": 0, "too_close_to_tell": 1}, "mean_difference": -0.0533, "mean_absolute_difference_as_percent_of_the_mean_size": 9.0, "mean_absolute_difference_in_changes_between_members_as_percent_of_their_mean_size": 4.5}, "RPA against CCSD(T)-corrected": {"on_each_member's_sign": {"agree": 3, "disagree": 0}, "on_each_pair's_order": {"agree": 2, "disagree": 0, "too_close_to_tell": 1}, "mean_difference": 0.1, "mean_absolute_difference_as_percent_of_the_mean_size": 16.9, "mean_absolute_difference_in_changes_between_members_as_percent_of_their_mean_size": 9.1}, "r²SCAN+rVV10 against CCSD(T)-corrected": {"on_each_member's_sign": {"agree": 3, "disagree": 0}, "on_each_pair's_order": {"agree": 2, "disagree": 0, "too_close_to_tell": 1}, "mean_difference": -0.0833, "mean_absolute_difference_as_percent_of_the_mean_size": 14.1, "mean_absolute_difference_in_changes_between_members_as_percent_of_their_mean_size": 4.5}, "rev-vdW-DF2 against CCSD(T)-corrected": {"on_each_member's_sign": {"agree": 3, "disagree": 0}, "on_each_pair's_order": {"agree": 2, "disagree": 0, "too_close_to_tell": 1}, "mean_difference": 0.00667, "mean_absolute_difference_as_percent_of_the_mean_size": 2.3, "mean_absolute_difference_in_changes_between_members_as_percent_of_their_mean_size": 13.6}, "RPBE-D3 against CCSD(T)-corrected": {"on_each_member's_sign": {"agree": 3, "disagree": 0}, "on_each_pair's_order": {"agree": 2, "disagree": 0, "too_close_to_tell": 1}, "mean_difference": 0.0367, "mean_absolute_difference_as_percent_of_the_mean_size": 6.2, "mean_absolute_difference_in_changes_between_members_as_percent_of_their_mean_size": 4.5}, "HSE06-D3 against CCSD(T)-corrected": {"on_each_member's_sign": {"agree": 3, "disagree": 0}, "on_each_pair's_order": {"agree": 2, "disagree": 0, "too_close_to_tell": 1}, "mean_difference": -0.103, "mean_absolute_difference_as_percent_of_the_mean_size": 17.5, "mean_absolute_difference_in_changes_between_members_as_percent_of_their_mean_size": 27.3}, "ωB97M-V against CCSD(T)-corrected": {"on_each_member's_sign": {"agree": 3, "disagree": 0}, "on_each_pair's_order": {"agree": 2, "disagree": 0, "too_close_to_tell": 1}, "mean_difference": -0.173, "mean_absolute_difference_as_percent_of_the_mean_size": 29.4, "mean_absolute_difference_in_changes_between_members_as_percent_of_their_mean_size": 4.5}}}]}